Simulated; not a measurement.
{"series": "Ordered monolayers: R–PO(OH)₂ → RPO₃* + H₂; bare Au(111); 4.58 molecules per nm²", "what_changes": "the tail", "about": "These values are gathered from the members' own records, and the series may have further members that aren't given here. A pair of members is compared in the methods that have both. The methods disagree on it if two put it in opposite orders, each by more than any stated margin, and it's otherwise too close to tell if one is within that margin. Signs are counted likewise. A percentage is null where the mean size is within the margin. Agreement between methods doesn't show that they're right.", "quantities": [{"quantity": "the energy of the equation, per molecule, in eV", "methods_and_checks": ["Plane-wave PAW DFT in VASP 6.6.1, at 0 K with no vibrations. rev-vdW-DF2 relaxed the structures, and r²SCAN+rVV10, optB88-vdW and BEEF-vdW are single points on those. These calculations missed our marks against measured monolayers, as their changes of work function are off by 69 to 87%, mostly too negative, and their energies are unchecked. A second, harder search of 55 random layers found a packing over 0.1 eV lower for 3 of them, by up to 0.3 eV (16%). It moved their changes of work function, which depend strongly on the packing, by about 0.14 eV (12%) on average, and by up to 1.6 eV."], "members": [{"member": "R = butyl", "note": "This layer is overcrowded: in rev-vdW-DF2 that of 3.43 per nm², at 0.89 eV a molecule, is lower even per area.", "rev-vdW-DF2": 1.01, "r²SCAN+rVV10": 0.96, "optB88-vdW": 0.79, "BEEF-vdW": 1.56}, {"member": "R = phenyl", "rev-vdW-DF2": 0.86, "r²SCAN+rVV10": 0.78, "optB88-vdW": 0.64, "BEEF-vdW": 1.49}, {"member": "R = octyl", "rev-vdW-DF2": 0.69, "r²SCAN+rVV10": 0.61, "optB88-vdW": 0.32, "BEEF-vdW": 1.32}, {"member": "R = dodecyl", "rev-vdW-DF2": 0.35, "r²SCAN+rVV10": 0.26, "optB88-vdW": -0.16, "BEEF-vdW": 1.07}, {"member": "R = octadecyl", "rev-vdW-DF2": -0.18, "r²SCAN+rVV10": -0.26, "optB88-vdW": -0.9, "BEEF-vdW": 0.68}], "agreement": {"margin": 0.1, "all methods": {"on_each_member's_sign": {"agree": 3, "disagree": 2}, "on_each_pair's_order": {"agree": 9, "disagree": 0, "too_close_to_tell": 1}}, "r²SCAN+rVV10 against rev-vdW-DF2": {"on_each_member's_sign": {"agree": 5, "disagree": 0}, "on_each_pair's_order": {"agree": 10, "disagree": 0}, "mean_difference": -0.076, "mean_absolute_difference_as_percent_of_the_mean_size": 12.3, "mean_absolute_difference_in_changes_between_members_as_percent_of_their_mean_size": 2.8}, "optB88-vdW against rev-vdW-DF2": {"on_each_member's_sign": {"agree": 4, "disagree": 1}, "on_each_pair's_order": {"agree": 10, "disagree": 0}, "mean_difference": -0.408, "mean_absolute_difference_as_percent_of_the_mean_size": 66.0, "mean_absolute_difference_in_changes_between_members_as_percent_of_their_mean_size": 44.6}, "BEEF-vdW against rev-vdW-DF2": {"on_each_member's_sign": {"agree": 4, "disagree": 1}, "on_each_pair's_order": {"agree": 9, "disagree": 0, "too_close_to_tell": 1}, "mean_difference": 0.678, "mean_absolute_difference_as_percent_of_the_mean_size": 109.7, "mean_absolute_difference_in_changes_between_members_as_percent_of_their_mean_size": 24.6}}}, {"quantity": "the change of work function, in eV", "methods_and_checks": ["Plane-wave PAW DFT in VASP 6.6.1, at 0 K with no vibrations. rev-vdW-DF2 relaxed the structures, and r²SCAN+rVV10, optB88-vdW and BEEF-vdW are single points on those. These calculations missed our marks against measured monolayers, as their changes of work function are off by 69 to 87%, mostly too negative, and their energies are unchecked. A second, harder search of 55 random layers found a packing over 0.1 eV lower for 3 of them, by up to 0.3 eV (16%). It moved their changes of work function, which depend strongly on the packing, by about 0.14 eV (12%) on average, and by up to 1.6 eV."], "members": [{"member": "R = butyl", "note": "This layer is overcrowded: in rev-vdW-DF2 that of 3.43 per nm², at 0.89 eV a molecule, is lower even per area.", "rev-vdW-DF2": -0.06, "r²SCAN+rVV10": 0.29, "optB88-vdW": 0.02, "BEEF-vdW": 0.27}, {"member": "R = phenyl", "rev-vdW-DF2": -0.22, "r²SCAN+rVV10": 0.08, "optB88-vdW": -0.16, "BEEF-vdW": 0.08}, {"member": "R = octyl", "rev-vdW-DF2": -0.05, "r²SCAN+rVV10": 0.3, "optB88-vdW": 0.04, "BEEF-vdW": 0.28}, {"member": "R = dodecyl", "rev-vdW-DF2": -0.06, "r²SCAN+rVV10": 0.29, "optB88-vdW": 0.03, "BEEF-vdW": 0.29}, {"member": "R = octadecyl", "rev-vdW-DF2": -0.06, "r²SCAN+rVV10": 0.28, "optB88-vdW": 0.03, "BEEF-vdW": 0.28}], "agreement": {"margin": 0.3, "all methods": {"on_each_member's_sign": {"agree": 0, "disagree": 0, "too_close_to_tell": 5}, "on_each_pair's_order": {"agree": 0, "disagree": 0, "too_close_to_tell": 10}}, "r²SCAN+rVV10 against rev-vdW-DF2": {"on_each_member's_sign": {"agree": 0, "disagree": 0, "too_close_to_tell": 5}, "on_each_pair's_order": {"agree": 0, "disagree": 0, "too_close_to_tell": 10}, "mean_difference": 0.338, "mean_absolute_difference_as_percent_of_the_mean_size": null, "mean_absolute_difference_in_changes_between_members_as_percent_of_their_mean_size": null}, "optB88-vdW against rev-vdW-DF2": {"on_each_member's_sign": {"agree": 0, "disagree": 0, "too_close_to_tell": 5}, "on_each_pair's_order": {"agree": 0, "disagree": 0, "too_close_to_tell": 10}, "mean_difference": 0.082, "mean_absolute_difference_as_percent_of_the_mean_size": null, "mean_absolute_difference_in_changes_between_members_as_percent_of_their_mean_size": null}, "BEEF-vdW against rev-vdW-DF2": {"on_each_member's_sign": {"agree": 0, "disagree": 0, "too_close_to_tell": 5}, "on_each_pair's_order": {"agree": 0, "disagree": 0, "too_close_to_tell": 10}, "mean_difference": 0.33, "mean_absolute_difference_as_percent_of_the_mean_size": null, "mean_absolute_difference_in_changes_between_members_as_percent_of_their_mean_size": null}}}]}